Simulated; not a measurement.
{"series": "Ir clusters on Ti(0001)", "what_changes": "the number of atoms", "about": "These values are gathered from the members' own records, and the series may have further members that aren't given here. A pair of members is compared in the methods that have both. The methods disagree on it if two put it in opposite orders, each by more than any stated margin, and it's otherwise too close to tell if one is within that margin. Signs are counted likewise. A percentage is null where the mean size is within the margin. Agreement between methods doesn't show that they're right.", "quantities": [{"quantity": "binding of the last atom, against a lone adatom, in eV", "methods_and_checks": ["Slab DFT in our DFT code, on the lowest flat and heaped clusters that a search with learned potentials and DFT found. Each semilocal method relaxed those, and any hybrid's or VASP's values are single points. A positive binding is a gain. One that breaks or much stretches a bond of the slab counts as reacted, and is used only where no other was found, or where most clusters react. A cluster is heaped if an atom sits on top of others, or stands over 1.2 Å above one and clearly further from the slab, so an upright one counts. Any other is called flat, and can be tilted, puckered or even three-dimensional. Either may be a saddle. This method missed our own marks against measurements. In r²SCAN+rVV10, dimers' binding on metals had a median error of 47% (0.09 eV; always guessing the measured median gives 34%), too strong in 6 of 14, with the right sign in 10 of 11 changes over 0.1 eV. Lone atoms' binding, nearly all on metals, had a median error of 26% (0.53 eV; always guessing the measured median gives 15%), too strong in 21 of 26, with the right sign in 48 of 62 changes over 0.1 eV. Whether the flat cluster of six is the lower gave the observed wetting in 50 of 59 pairs, and wrongly said 'wets' in 9 and 'does not wet' in 0, while guessing that metals alone are wetted gets 50. No nitride, silica or passivated face was among these. The search can miss a form's lowest cluster, and the slab, its mesh or a sheet's cell can be too small. A search of twice the effort from another seed, on 25 random pairs whose surface mostly stays intact, ended over 0.1 eV lower for 8 of 129 structures and as much higher for 1 (by at most 1.2 eV, or 11% of that one's binding against free atoms). It found 6 forms that the first hadn't, and missed 3. With a denser mesh (and a metal one layer thicker) or a wider sheet, the binding per atom of 12 clusters of four against free atoms moved by at most 0.09 eV (2%). Heaped less flat moved by at most 0.11 eV (10% of its mean size), but for one case whose new search missed the lowest heap, by 2.0 eV."], "members": [{"member": "2 atoms", "note": "Its own record lists doubts.", "PBEsol": -0.24, "r²SCAN+rVV10": 0.14}, {"member": "3 atoms", "note": "Its own record lists doubts.", "PBEsol": -0.01, "r²SCAN+rVV10": 0.26}, {"member": "4 atoms", "note": "Its own record lists doubts.", "PBEsol": -0.01, "r²SCAN+rVV10": 0.32, "RPBE": -0.04}, {"member": "5 atoms", "note": "Its own record lists doubts.", "PBEsol": -0.07, "r²SCAN+rVV10": 0.33, "RPBE": -0.11}, {"member": "6 atoms", "note": "Its own record lists doubts.", "PBEsol": -0.03, "r²SCAN+rVV10": 0.33, "RPBE": -0.06}], "agreement": {"margin": 0.05, "all methods": {"on_each_member's_sign": {"agree": 0, "disagree": 3, "too_close_to_tell": 2}, "on_each_pair's_order": {"agree": 4, "disagree": 1, "too_close_to_tell": 5}}, "r²SCAN+rVV10 against PBEsol": {"on_each_member's_sign": {"agree": 0, "disagree": 2, "too_close_to_tell": 3}, "on_each_pair's_order": {"agree": 4, "disagree": 1, "too_close_to_tell": 5}, "mean_difference": 0.348, "mean_absolute_difference_as_percent_of_the_mean_size": 483.3, "mean_absolute_difference_in_changes_between_members_as_percent_of_their_mean_size": 59.6}, "RPBE against PBEsol": {"on_each_member's_sign": {"agree": 1, "disagree": 0, "too_close_to_tell": 2}, "on_each_pair's_order": {"agree": 1, "disagree": 0, "too_close_to_tell": 2}, "mean_difference": -0.0333, "mean_absolute_difference_as_percent_of_the_mean_size": null, "mean_absolute_difference_in_changes_between_members_as_percent_of_their_mean_size": null}}}, {"quantity": "energy per atom over the bulk metal, in eV", "methods_and_checks": ["Slab DFT in our DFT code, on the lowest flat and heaped clusters that a search with learned potentials and DFT found. Each semilocal method relaxed those, and any hybrid's or VASP's values are single points. A positive binding is a gain. One that breaks or much stretches a bond of the slab counts as reacted, and is used only where no other was found, or where most clusters react. A cluster is heaped if an atom sits on top of others, or stands over 1.2 Å above one and clearly further from the slab, so an upright one counts. Any other is called flat, and can be tilted, puckered or even three-dimensional. Either may be a saddle. This method missed our own marks against measurements. In r²SCAN+rVV10, dimers' binding on metals had a median error of 47% (0.09 eV; always guessing the measured median gives 34%), too strong in 6 of 14, with the right sign in 10 of 11 changes over 0.1 eV. Lone atoms' binding, nearly all on metals, had a median error of 26% (0.53 eV; always guessing the measured median gives 15%), too strong in 21 of 26, with the right sign in 48 of 62 changes over 0.1 eV. Whether the flat cluster of six is the lower gave the observed wetting in 50 of 59 pairs, and wrongly said 'wets' in 9 and 'does not wet' in 0, while guessing that metals alone are wetted gets 50. No nitride, silica or passivated face was among these. The search can miss a form's lowest cluster, and the slab, its mesh or a sheet's cell can be too small. A search of twice the effort from another seed, on 25 random pairs whose surface mostly stays intact, ended over 0.1 eV lower for 8 of 129 structures and as much higher for 1 (by at most 1.2 eV, or 11% of that one's binding against free atoms). It found 6 forms that the first hadn't, and missed 3. With a denser mesh (and a metal one layer thicker) or a wider sheet, the binding per atom of 12 clusters of four against free atoms moved by at most 0.09 eV (2%). Heaped less flat moved by at most 0.11 eV (10% of its mean size), but for one case whose new search missed the lowest heap, by 2.0 eV."], "members": [{"member": "2 atoms", "note": "Its own record lists doubts.", "PBEsol": -0.75, "r²SCAN+rVV10": -0.53}, {"member": "3 atoms", "note": "Its own record lists doubts.", "PBEsol": -0.78, "r²SCAN+rVV10": -0.59, "RPBE": -1.01}, {"member": "4 atoms", "note": "Its own record lists doubts.", "PBEsol": -0.8, "r²SCAN+rVV10": -0.64, "RPBE": -1.03}, {"member": "5 atoms", "note": "Its own record lists doubts.", "PBEsol": -0.8, "r²SCAN+rVV10": -0.67, "RPBE": -1.03}, {"member": "6 atoms", "note": "Its own record lists doubts.", "PBEsol": -0.81, "r²SCAN+rVV10": -0.69, "RPBE": -1.04}], "agreement": {"margin": 0.04, "all methods": {"on_each_member's_sign": {"agree": 5, "disagree": 0}, "on_each_pair's_order": {"agree": 3, "disagree": 0, "too_close_to_tell": 7}}, "r²SCAN+rVV10 against PBEsol": {"on_each_member's_sign": {"agree": 5, "disagree": 0}, "on_each_pair's_order": {"agree": 3, "disagree": 0, "too_close_to_tell": 7}, "mean_difference": 0.164, "mean_absolute_difference_as_percent_of_the_mean_size": 20.8, "mean_absolute_difference_in_changes_between_members_as_percent_of_their_mean_size": null}, "RPBE against PBEsol": {"on_each_member's_sign": {"agree": 4, "disagree": 0}, "on_each_pair's_order": {"agree": 0, "disagree": 0, "too_close_to_tell": 6}, "mean_difference": -0.23, "mean_absolute_difference_as_percent_of_the_mean_size": 28.8, "mean_absolute_difference_in_changes_between_members_as_percent_of_their_mean_size": null}}}]}